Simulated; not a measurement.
{"series": "Guests at the Σ19 (331)[1-10] symmetric tilt boundary of Cu (fcc)", "what_changes": "the guest", "about": "These values are gathered from the members' own records, and the series may have further members that aren't given here. A pair of members is compared in the methods that have both. The methods disagree on it if two put it in opposite orders, each by more than any stated margin, and it's otherwise too close to tell if one is within that margin. Signs are counted likewise. A percentage is null where the mean size is within the margin. Agreement between methods doesn't show that they're right.", "quantities": [{"quantity": "segregation energy, in eV: the guest's lowest form at the boundary less its lowest in the bulk, so negative where it's bound", "methods_and_checks": [{"for": ["H", "B", "C", "N", "O", "Mg", "Al", "Si", "P", "S", "Cl", "Ti", "Ni", "Zn", "Zr", "Ru", "Pd", "Ag", "In", "Ta", "W", "Bi"], "about": "r²SCAN relaxations, from a learned potential's search, with the other methods as single points on those structures, scaled to their own lattices. They're at 0 K, with one guest in a small periodic cell. In our tests on 14 cases in metals, twice the area moved the lowest segregation energy by 0.04 eV on average (6% of the mean size, and at most 0.20 eV), and the change in the work of separation by 0.05 eV on average (5% of the mean size, and at most 0.39 eV). Harder searches on other potentials found a form over 0.05 eV lower, in the bulk or at the boundary, in none of 40 random cases, and on the faces in 1 of 40. This sort missed its lab check, of segregation energies in metals. Differences between guests' enthalpies in one metal were off by 0.43 eV, or 139% of their measured size. The median of three of our higher-energy boundaries stood for a polycrystal. Ours is the lowest site's energy at 0 K, while a measurement is made hot, and averages over many sites."}, {"for": ["Mn", "Co"], "about": "r²SCAN relaxations, from a learned potential's search, with the other methods as single points on those structures, scaled to their own lattices. They're at 0 K, with one guest in a small periodic cell. In our tests on 14 cases in metals, twice the area moved the lowest segregation energy by 0.04 eV on average (6% of the mean size, and at most 0.20 eV), and the change in the work of separation by 0.05 eV on average (5% of the mean size, and at most 0.39 eV). Harder searches on other potentials found a form over 0.05 eV lower, in the bulk or at the boundary, in none of 40 random cases, and on the faces in 1 of 40. This sort missed its lab check, of segregation energies in metals. Differences between guests' enthalpies in one metal were off by 0.43 eV, or 139% of their measured size. The median of three of our higher-energy boundaries stood for a polycrystal. Ours is the lowest site's energy at 0 K, while a measurement is made hot, and averages over many sites."}], "members": [{"member": "H", "r²SCAN": -0.26, "PBEsol": -0.23, "RPBE": -0.2}, {"member": "B", "r²SCAN": -1.63, "PBEsol": -1.68, "RPBE": -1.29}, {"member": "C", "r²SCAN": -0.95, "PBEsol": -0.98, "RPBE": -0.63}, {"member": "N", "r²SCAN": -0.7, "PBEsol": -0.74, "RPBE": -0.48}, {"member": "O", "r²SCAN": -1.04, "PBEsol": -1.11, "RPBE": -0.89}, {"member": "Mg", "r²SCAN": -0.35, "PBEsol": -0.37, "RPBE": -0.3}, {"member": "Al", "r²SCAN": -0.12, "PBEsol": -0.14, "RPBE": -0.06}, {"member": "Si", "r²SCAN": -0.21, "PBEsol": -0.21, "RPBE": -0.19}, {"member": "P", "note": "In RPBE, at the boundary, there's no value. Another form or spin state lies over 0.05 eV below r²SCAN's lowest there, in that method.", "r²SCAN": -0.53, "PBEsol": -0.5}, {"member": "S", "r²SCAN": -0.66, "PBEsol": -0.63, "RPBE": -0.56}, {"member": "Cl", "r²SCAN": -1.02, "PBEsol": -0.91, "RPBE": -0.87}, {"member": "Ti", "r²SCAN": -0.36, "PBEsol": -0.36, "RPBE": -0.29}, {"member": "Mn", "r²SCAN": -0.22, "PBEsol": -0.16, "RPBE": -0.15}, {"member": "Co", "r²SCAN": 0.0, "PBEsol": 0.04, "RPBE": 0.02}, {"member": "Ni", "r²SCAN": -0.04, "PBEsol": -0.04, "RPBE": -0.04}, {"member": "Zn", "r²SCAN": -0.08, "PBEsol": -0.08, "RPBE": -0.06}, {"member": "Zr", "r²SCAN": -0.77, "PBEsol": -0.75, "RPBE": -0.59}, {"member": "Ru", "r²SCAN": -0.12, "PBEsol": -0.12, "RPBE": -0.06}, {"member": "Pd", "r²SCAN": -0.19, "PBEsol": -0.19, "RPBE": -0.14}, {"member": "Ag", "r²SCAN": -0.34, "PBEsol": -0.31, "RPBE": -0.27}, {"member": "In", "r²SCAN": -0.47, "PBEsol": -0.48, "RPBE": -0.39}, {"member": "Ta", "r²SCAN": -0.52, "PBEsol": -0.53, "RPBE": -0.41}, {"member": "W", "r²SCAN": -0.38, "PBEsol": -0.39, "RPBE": -0.27}, {"member": "Bi", "r²SCAN": -0.94, "PBEsol": -0.95, "RPBE": -0.79}], "agreement": {"margin": 0.05, "PBEsol against r²SCAN": {"on_each_member's_sign": {"agree": 22, "disagree": 0, "too_close_to_tell": 2}, "on_each_pair's_order": {"agree": 247, "disagree": 1, "too_close_to_tell": 28}, "mean_difference": 0.00333, "mean_absolute_difference_as_percent_of_the_mean_size": 5.2, "mean_absolute_difference_in_changes_between_members_as_percent_of_their_mean_size": 9.1}, "RPBE against r²SCAN": {"on_each_member's_sign": {"agree": 21, "disagree": 0, "too_close_to_tell": 2}, "on_each_pair's_order": {"agree": 229, "disagree": 0, "too_close_to_tell": 24}, "mean_difference": 0.107, "mean_absolute_difference_as_percent_of_the_mean_size": 21.6, "mean_absolute_difference_in_changes_between_members_as_percent_of_their_mean_size": 20.8}}}, {"quantity": "change in the ideal work of separation, in eV for each guest, when the boundary is parted into two free faces, with the guest in its lowest form on or just under either face", "methods_and_checks": [{"for": ["H", "B", "C", "N", "O", "Mg", "Al", "Si", "P", "S", "Cl", "Ti", "Ni", "Zn", "Zr", "Ru", "Pd", "Ag", "In", "Ta", "W", "Bi"], "about": "r²SCAN relaxations, from a learned potential's search, with the other methods as single points on those structures, scaled to their own lattices. They're at 0 K, with one guest in a small periodic cell. In our tests on 14 cases in metals, twice the area moved the lowest segregation energy by 0.04 eV on average (6% of the mean size, and at most 0.20 eV), and the change in the work of separation by 0.05 eV on average (5% of the mean size, and at most 0.39 eV). Harder searches on other potentials found a form over 0.05 eV lower, in the bulk or at the boundary, in none of 40 random cases, and on the faces in 1 of 40. This sort passed its lab check, of the sign of a guest's effect on cohesion in metals. Most of those measurements are loose, and the size of the change is unchecked."}, {"for": ["Mn", "Co"], "about": "r²SCAN relaxations, from a learned potential's search, with the other methods as single points on those structures, scaled to their own lattices. They're at 0 K, with one guest in a small periodic cell. In our tests on 14 cases in metals, twice the area moved the lowest segregation energy by 0.04 eV on average (6% of the mean size, and at most 0.20 eV), and the change in the work of separation by 0.05 eV on average (5% of the mean size, and at most 0.39 eV). Harder searches on other potentials found a form over 0.05 eV lower, in the bulk or at the boundary, in none of 40 random cases, and on the faces in 1 of 40. This sort passed its lab check, of the sign of a guest's effect on cohesion in metals. Most of those measurements are loose, and the size of the change is unchecked."}], "members": [{"member": "H", "r²SCAN": -0.58, "PBEsol": -0.51, "RPBE": -0.5}, {"member": "B", "r²SCAN": 0.92, "PBEsol": 0.97, "RPBE": 0.88}, {"member": "C", "r²SCAN": 0.31, "PBEsol": 0.37, "RPBE": 0.21}, {"member": "N", "r²SCAN": -0.39, "PBEsol": -0.38, "RPBE": -0.44}, {"member": "O", "r²SCAN": -1.11, "PBEsol": -1.18, "RPBE": -1.19}, {"member": "Mg", "r²SCAN": -0.42, "PBEsol": -0.46, "RPBE": -0.14}, {"member": "Al", "r²SCAN": -0.04, "PBEsol": -0.05, "RPBE": 0.05}, {"member": "Si", "r²SCAN": -0.24, "PBEsol": -0.18, "RPBE": -0.1}, {"member": "P", "note": "In RPBE, at the boundary, there's no value. Another form or spin state lies over 0.05 eV below r²SCAN's lowest there, in that method.", "r²SCAN": -0.89, "PBEsol": -0.78}, {"member": "S", "r²SCAN": -1.86, "PBEsol": -1.69, "RPBE": -1.61}, {"member": "Cl", "r²SCAN": -3.08, "PBEsol": -2.93, "RPBE": -2.89}, {"member": "Ti", "r²SCAN": 0.07, "PBEsol": 0.08, "RPBE": 0.04}, {"member": "Mn", "r²SCAN": 0.05, "PBEsol": 0.09, "RPBE": 0.08}, {"member": "Co", "r²SCAN": -0.01, "PBEsol": 0.02, "RPBE": 0.0}, {"member": "Ni", "r²SCAN": 0.08, "PBEsol": 0.08, "RPBE": 0.06}, {"member": "Zn", "r²SCAN": -0.23, "PBEsol": -0.24, "RPBE": -0.18}, {"member": "Zr", "r²SCAN": 0.2, "PBEsol": 0.2, "RPBE": 0.1}, {"member": "Ru", "r²SCAN": 0.17, "PBEsol": 0.18, "RPBE": 0.13}, {"member": "Pd", "r²SCAN": 0.06, "PBEsol": 0.09, "RPBE": 0.06}, {"member": "Ag", "r²SCAN": -0.42, "PBEsol": -0.39, "RPBE": -0.4}, {"member": "In", "r²SCAN": -0.84, "PBEsol": -0.81, "RPBE": -0.67}, {"member": "Ta", "r²SCAN": 0.16, "PBEsol": 0.19, "RPBE": 0.12}, {"member": "W", "r²SCAN": 0.2, "PBEsol": 0.23, "RPBE": 0.15}, {"member": "Bi", "r²SCAN": -2.24, "PBEsol": -2.06, "RPBE": -1.76}], "agreement": {"margin": 0.05, "PBEsol against r²SCAN": {"on_each_member's_sign": {"agree": 21, "disagree": 0, "too_close_to_tell": 3}, "on_each_pair's_order": {"agree": 257, "disagree": 0, "too_close_to_tell": 19}, "mean_difference": 0.0404, "mean_absolute_difference_as_percent_of_the_mean_size": 8.4, "mean_absolute_difference_in_changes_between_members_as_percent_of_their_mean_size": 7.2}, "RPBE against r²SCAN": {"on_each_member's_sign": {"agree": 19, "disagree": 0, "too_close_to_tell": 4}, "on_each_pair's_order": {"agree": 223, "disagree": 0, "too_close_to_tell": 30}, "mean_difference": 0.0539, "mean_absolute_difference_as_percent_of_the_mean_size": 17.1, "mean_absolute_difference_in_changes_between_members_as_percent_of_their_mean_size": 16.4}}}]}